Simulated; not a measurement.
{"material": "Pm-3m TaIr₃(100) on Fm-3m NaCl(100)", "family": "metals on semiconductors and insulators", "design": {"substrate": "NaCl", "film": "TaIr3", "fit": 1}, "method": "One abrupt interface between two stoichiometric slabs in vacuum, at 0 K, with the film strained to the substrate. Indices are on the axes of each space group's standard setting. Each crystal was relaxed beforehand in r²SCAN+rVV10 in VASP. The learned potential PET-MAD ranked its faces and endings, and with D3 chose the arrangement, and but for magnetic metals and some other magnets set the film's thinning and inner displacements and each slab's far face, which DFT holds as they are. r²SCAN+rVV10 in our DFT code (PAW, 480 eV, dipole correction) relaxed up to 6 Å on each side of the interface, and the same atoms of each slab alone, for up to three pairs of endings. The values are those of the pair with the highest work of separation less the cost of its two cuts, which is the potential's less what the bare slabs gain in DFT. Band edges are those of the unstrained bulk crystals in HSE06, plus any spin–orbit shift from r²SCAN in VASP, lined up by the atoms' potentials in each slab's middle, and followed to the interface along any field there.", "check_against_measurements": {"summary": "The barriers were compared with published measurements on 249 pairs, whatever face was measured and with a pair's two barriers related by its measured gap, and were 0.45 eV off for electrons and 0.53 for holes (root mean square), with the largest misses on wide gaps. Their differences between two substrates under one metal beat predicting none, though for electrons only narrowly without the gaps of over 5 eV, but those between two metals on one substrate didn't: they were 0.44 eV off against 0.38, though 70% of those measured at 0.2 eV or more had the right sign. The works were compared with those of 62 pairs, mostly from liquid drops on ceramics or glass and then raised by 28% (the median by which the solid metals' calculated surface energies exceed their liquids' measured surface tensions), and were 0.76 J/m² too high on average, most of all on nitrides, SiC and diamond, and their differences were worse than predicting none (1.04 against 0.54 J/m²). The dipole is unchecked. Where two metals' barriers were calculated to differ by 0.65 eV or more, the measured difference was typically a third of that, so a ranking of metals is the calculation's, and may not hold in real contacts. The 25 electron barriers that were calculated at 0.6 eV or less, with 1.5 eV or more for holes, were 0.5 eV too low on average. About a fifth of the library was added after this comparison: most of its magnets, ordered alloys and semimetals, every crystal of over 24 atoms, and those with Pr, Nd or a noble gas. Eleven electron barriers with those metals, seven of them Cr's, were then 0.77 eV off, or 0.43 without Cr on BN, which was 2.2 eV too low. Three more were stopped unfinished.", "properties": {"electron barrier": {"bar": "missed, with an error in a change of substrate of 0.63 eV, against a bar of 0.40 and 1.31 for predicting no change", "least_change_taken_as_resolved": "0.65 eV"}, "hole barrier": {"bar": "missed, with an error in a change of substrate of 0.80 eV, against a bar of 0.40 and 1.71 for predicting no change", "least_change_taken_as_resolved": "0.8 eV"}}, "failed": {"a barrier's change between two metals on one substrate": "an error of 0.44 eV, against a bar of 0.40 and 0.38 for predicting no change", "work of separation": "an error in a change of 1.04 J/m², against a bar of 0.45 and 0.54 for predicting no change"}}, "known_limit": "Against measurements of liquid metals on crystals with a gap, this method's works of separation did worse than predicting no change. They are those of ideal, clean faces, and can be many times the measured ones, above all on diamond, SiC and nitrides. Our DFT code often warns that a k-mesh, which is shifted off Γ, lacks the crystal's symmetry. For 107 bulk crystals with that warning, the HSE06 gaps were within 0.1 eV of VASP's. Its effect on the slabs is untested.", "warnings": ["Nothing tests how far the two crystals would react in time, or whether this interface could be grown. Other faces, endings or oxygen contents can give very different values."], "substrate": {"formula": "NaCl", "space_group": "Fm-3m", "lattice_lengths_A": [5.551, 5.551, 5.551], "face": "(100)", "cells_in_the_ending": 1, "outer_planes_before_relaxing": "NaCl, NaCl at 2.8 Å", "on_the_relaxed_bare_face": "each element's outermost atom lies at a depth of 0.0 Å for Cl and 0.1 Å for Na", "hse06_gap_eV": 6.69, "r2scan_rvv10_gap_without_spin_orbit_coupling_eV": 6.02, "spin_orbit_coupling_included": false, "bare_ionisation_energy_eV": 7.52, "bare_electron_affinity_eV": 0.84}, "film": {"formula": "TaIr3", "space_group": "Pm-3m", "lattice_lengths_A": [3.886, 3.886, 3.886], "face": "(100)", "cells_in_the_ending": 1, "outer_planes_before_relaxing": "TaIr, Ir₂ at 1.9 Å", "on_the_relaxed_bare_face": "each element's outermost atom lies at a depth of 0.0 Å for Ir and 0.0 Å for Ta", "note": "The lattice lengths are the unstrained crystal's, and the bare levels the strained film's.", "bare_work_function_eV": 5.06}, "fit": "1 cell of TaIr₃(100) on 1 of NaCl(100), with [001] along [011], in 15.4 Å² and 26 atoms; the film is strained by +1.0% and +1.0% in the plane and −0.6% along its normal", "values": {"electron_barrier_eV": 2.04, "hole_barrier_eV": 4.65, "work_of_separation_J_per_m2": 0.98, "shortest_distance_across_A": 2.73, "interface_dipole_eV": 2.19}, "standard_errors": {}, "definitions": {"electron_barrier_eV": "The substrate's conduction edge less the Fermi level.", "hole_barrier_eV": "The Fermi level less the substrate's valence edge.", "work_of_separation_J_per_m2": "The energy to part the interface into two relaxed slabs, with the film still strained.", "shortest_distance_across_A": "The shortest distance between an atom of the substrate and one of the film.", "interface_dipole_eV": "How far joining raises the film's levels against the substrate's, from where a common vacuum level puts them."}, "search": ["the learned potential PET-MAD, with D3's dispersion, relaxed 32 placings of 2 pairs of endings, and has a work of separation of 1.20 J/m² for this one", "NaCl ends, before relaxing and in one cell of its face, in NaCl, NaCl at 2.8 Å", "TaIr₃ ends, before relaxing and in one cell of its face, in TaIr, Ir₂ at 1.9 Å"], "other_endings": ["in the same DFT with TaIr₃ ending in Ir₂, TaIr at 1.9 Å, which ranks 0.33 J/m² behind: electron barrier 2.10 eV, hole barrier 4.59 eV, dipole +2.12 eV and work of separation 0.69 J/m², with a bare work function of 5.06 eV for TaIr₃ and Ir–Cl nearest across (its joined cell's furthest atom, of Ir, moved 0.16 Å)"], "bonding": "shortest distance across 2.73 Å (Ta–Cl, the film's atom first); contacts within 1.17 times their covalent radii and 0.7 Å of both atoms' shortest: Ta–Cl 6.5 per nm² at 2.73 Å, Ir–Na 6.5 per nm² at 2.87 Å", "structure": {"cell_A": [[3.925, 0.0, 0.0], [0.0, 3.925, 0.0], [0.0, 0.0, 43.2]], "symbols": "Na Cl Na Cl Na Cl Na Cl Na Cl Na Cl Na Cl Ir Ir Ta Ir Ir Ir Ta Ir Ir Ir Ta Ir", "substrate_atoms": 14, "positions_from_the_learned_potential_A": [[0.0, 3.92, 7.19], [1.97, 1.96, 7.08], [1.97, 1.97, 9.9], [0.0, 3.92, 9.93], [0.0, 0.0, 12.69], [1.96, 1.96, 12.69], [1.96, 1.96, 15.47], [3.93, 0.0, 15.47], [0.0, 0.0, 18.24], [1.96, 1.96, 18.24], [1.97, 1.96, 20.96], [0.0, 3.92, 21.07], [0.02, 3.91, 23.8], [1.98, 1.95, 23.88], [0.01, 1.96, 36.12], [1.97, 3.92, 36.12], [1.97, 1.96, 34.36], [0.0, 3.92, 34.31], [0.0, 1.96, 32.35], [1.97, 3.92, 32.35], [1.97, 1.96, 30.47], [0.0, 3.92, 30.43], [0.0, 1.96, 28.48], [1.97, 3.92, 28.48], [1.97, 1.96, 26.5], [0.01, 3.92, 26.69]], "relaxed_positions_A": [[0.0, 3.92, 7.19], [1.97, 1.96, 7.08], [1.97, 1.97, 9.9], [0.0, 3.92, 9.93], [0.0, 0.0, 12.69], [1.96, 1.96, 12.69], [1.96, 1.96, 15.47], [3.93, 0.0, 15.47], [0.0, 0.0, 18.24], [1.96, 1.96, 18.24], [1.97, 1.96, 21.02], [0.0, 3.92, 21.04], [0.01, 3.92, 23.82], [1.97, 1.96, 23.84], [0.01, 1.96, 36.11], [1.97, 3.92, 36.11], [1.97, 1.96, 34.35], [0.01, 3.92, 34.3], [0.01, 1.96, 32.34], [1.97, 3.92, 32.34], [1.97, 1.96, 30.45], [0.01, 3.92, 30.45], [0.01, 1.96, 28.48], [1.97, 3.92, 28.48], [1.97, 1.96, 26.56], [0.01, 3.92, 26.7]], "largest_force_eV_per_A": 0.054}, "run_times": ["structure search with the learned potential PET-MAD and D3 (26 atoms): 95 s on 16 vCPUs (AMD EPYC).", "r²SCAN+rVV10 potentials and edges of a bulk crystal in our DFT code (2 atoms): 4 s on 16 vCPUs (AMD EPYC).", "HSE06 band edges of a bulk crystal in our DFT code (2 atoms): 5 s on 16 vCPUs (Intel Xeon).", "r²SCAN+rVV10 relaxation of a slab in our DFT code, 5 runs (12 to 26 atoms): 12 to 47 s each on 16 vCPUs (AMD EPYC, Intel Xeon).", "r²SCAN+rVV10 single point of a slab in our DFT code, 5 runs (12 to 26 atoms): 10 to 25 s each on 16 vCPUs (AMD EPYC, Intel Xeon)."]}